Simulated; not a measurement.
{"material": "amorphous Ge₃₉Sb₁₉S₃₅.₃Se₆.₇", "family": "chalcogenide glasses", "design": {"Ge": 39, "As": 0, "Sb": 19, "Si": 0, "Ga": 0, "chalcogens": {"S": 84, "Se": 16}}, "nominal_atomic_percent": {"Ge": 39, "Sb": 19, "S": 35.28, "Se": 6.72}, "method": "One small cell of this glass, which a learned potential quenched from the melt. r²SCAN-D3 in the DFT code relaxed the atoms without spin, in a cell whose volume the potential had set, and HSE06 was run on the result. A gap lies between a cell's highest filled and lowest empty levels at Γ. The gap without tail states leaves about four orbitals per hundred atoms out of each band. The formation energy is from the elements' crystals, with no correction. The quench is many orders of magnitude faster than any real melt's, and the glass has no hydrogen or pores, so a deposited film may be denser or lighter. This composition may crystallise or unmix when it is really melted. In tests r²SCAN-D3 lowered the potential's resting cells by 20 to 75 meV/atom, so the potential's structures are approximate.", "check_against_measurements": "None of these values has been checked against measurements.", "atoms_in_the_cell": {"Ge": 32, "S": 29, "Sb": 16, "Se": 5}, "shows_crystalline_order": false, "formation_energy_ev_per_atom": -0.082, "r2scan_gap_ev": 0.547, "r2scan_gap_without_tail_states_ev": 1.21, "hse06_gap_ev": 0.739, "hse06_gap_without_tail_states_ev": 1.544, "relaxation": {"converged": true, "steps": 11, "energy_change_ev": -2.447, "largest_force_left_ev_per_angstrom": 0.038}, "structure_from_the_learned_potential": {"cubic_cell_side_angstrom": 12.978, "positions_angstrom": {"Ge": [[11.851, 1.685, 11.333], [3.91, 5.214, 12.025], [11.971, 2.492, 1.477], [2.696, 12.613, 11.988], [3.643, 1.916, 12.618], [9.829, 0.471, 1.957], [6.887, 3.713, 3.911], [11.09, 6.276, 7.748], [2.981, 9.925, 6.302], [11.011, 2.543, 6.176], [6.757, 3.763, 12.975], [2.446, 7.191, 2.559], [4.295, 2.719, 5.79], [9.564, 10.192, 4.074], [12.224, 7.361, 4.595], [3.034, 12.709, 3.753], [9.096, 2.218, 9.443], [11.823, 9.968, 7.596], [11.617, 0.794, 7.906], [0.986, 10.097, 1.945], [8.631, 6.044, 2.202], [1.894, 9.209, 9.958], [6.281, 12.489, 0.682], [8.372, 0.46, 4.079], [12.475, 12.761, 4.004], [1.294, 6.891, 6.271], [11.244, 8.222, 10.892], [6.134, 12.92, 3.155], [1.481, 6.653, 10.169], [7.607, 4.149, 7.373], [8.887, 9.699, 0.507], [0.651, 12.175, 0.338]], "S": [[11.568, 9.469, 5.281], [7.666, 9.522, 11.474], [12.12, 6.264, 9.95], [0.163, 2.975, 12.528], [2.967, 4.404, 4.77], [8.022, 2.362, 5.41], [0.015, 9.581, 11.249], [12.948, 1.817, 9.414], [4.931, 11.468, 4.353], [1.259, 11.048, 4.07], [1.051, 8.911, 7.644], [7.144, 9.51, 2.088], [6.027, 1.519, 12.478], [11.062, 11.501, 2.508], [4.837, 4.536, 1.021], [9.803, 2.634, 11.503], [8.523, 12.262, 0.314], [6.974, 2.634, 9.029], [3.648, 3.338, 10.808], [0.085, 7.91, 2.485], [0.644, 0.812, 2.054], [9.08, 11.927, 5.549], [2.934, 7.942, 5.029], [3.066, 9.245, 1.668], [9.691, 0.15, 8.902], [11.747, 12.565, 12.081], [10.01, 3.837, 8.026], [12.898, 3.857, 6.438], [12.805, 12.027, 7.17]], "Sb": [[8.019, 7.887, 5.623], [2.441, 12.035, 9.407], [8.036, 5.706, 11.34], [4.644, 10.768, 12.294], [5.261, 11.656, 9.582], [2.623, 5.289, 8.19], [5.842, 6.236, 4.696], [9.853, 5.947, 4.6], [10.039, 6.913, 0.072], [8.513, 7.153, 8.424], [9.288, 9.649, 9.623], [5.159, 6.711, 8.481], [5.584, 7.21, 11.287], [6.193, 7.193, 1.939], [1.023, 2.999, 4.441], [5.408, 9.461, 7.693]], "Se": [[2.597, 0.865, 5.964], [5.035, 2.119, 3.308], [8.384, 3.555, 1.866], [12.655, 4.481, 2.742], [1.781, 6.139, 12.482]]}}, "structure_relaxed_by_dft": {"cubic_cell_side_angstrom": 12.978, "positions_angstrom": {"Ge": [[11.929, 1.665, 11.346], [3.941, 5.263, 12.06], [12.004, 2.977, 1.489], [2.761, 12.779, 12.048], [3.517, 2.078, 0.005], [9.906, 0.449, 1.739], [6.78, 3.692, 3.847], [11.076, 6.14, 7.688], [2.936, 10.043, 6.355], [11.129, 2.46, 6.029], [6.612, 3.73, 0.064], [2.346, 7.506, 2.432], [4.387, 2.629, 5.931], [9.551, 10.009, 4.073], [12.412, 7.369, 4.474], [3.043, 12.913, 3.913], [9.094, 1.988, 9.374], [11.859, 9.855, 7.628], [11.654, 0.733, 7.829], [1.048, 10.392, 1.931], [8.777, 6.258, 1.981], [1.609, 9.12, 10.157], [6.233, 12.457, 0.724], [8.438, 0.324, 3.975], [12.352, 12.831, 4.002], [1.4, 6.835, 6.445], [11.003, 8.046, 11.042], [6.114, 12.911, 3.208], [1.472, 6.642, 10.255], [7.513, 3.757, 7.233], [9.032, 9.917, 0.282], [0.701, 12.422, 0.418]], "S": [[11.6, 9.37, 5.343], [7.635, 9.459, 11.406], [11.987, 6.271, 9.868], [0.186, 3.091, 12.451], [3.1, 4.437, 5.055], [8.059, 2.388, 5.205], [12.694, 9.492, 11.386], [12.977, 1.73, 9.418], [4.851, 11.466, 4.315], [1.175, 11.273, 4.056], [1.111, 8.925, 7.796], [7.437, 9.684, 2.059], [5.916, 1.504, 12.573], [10.944, 11.47, 2.56], [4.828, 4.69, 1.137], [9.78, 2.454, 11.423], [8.457, 12.278, 0.162], [6.963, 2.306, 8.959], [3.662, 3.323, 11.004], [0.045, 8.34, 2.222], [0.456, 0.966, 2.103], [8.74, 11.678, 5.473], [2.966, 7.968, 5.11], [3.087, 9.556, 1.607], [9.767, 12.945, 8.832], [11.745, 12.578, 12.231], [9.937, 3.596, 7.895], [12.926, 3.836, 6.53], [12.74, 11.915, 7.118]], "Sb": [[8.293, 7.712, 5.535], [2.182, 11.857, 9.648], [7.839, 5.371, 11.077], [4.622, 10.842, 12.161], [5.004, 11.793, 9.479], [2.752, 5.332, 8.378], [5.964, 6.262, 4.664], [10.083, 5.875, 4.332], [10.184, 5.993, 12.673], [8.534, 6.953, 8.37], [9.28, 9.475, 9.539], [5.089, 6.893, 8.718], [5.632, 7.247, 11.496], [6.311, 7.429, 1.972], [1.143, 3.115, 4.517], [5.293, 9.539, 7.711]], "Se": [[2.732, 0.853, 6.218], [4.941, 2.118, 3.312], [8.274, 3.74, 1.88], [0.387, 4.755, 2.619], [1.792, 6.182, 12.597]]}}, "run_times": ["a learned potential's quench at 0.5 K/ps in LAMMPS, 4 melts to a run, 4 runs (400 atoms): 7,958 to 8,165 s each on 4 vCPUs (AMD EPYC).", "a learned potential's quench of 6 small cells in LAMMPS (82 atoms): 284 s on 4 vCPUs (AMD EPYC).", "r²SCAN-D3 relaxation, 6 runs (78 to 83 atoms): 73 to 375 s each on 16 vCPUs (Intel Xeon).", "r²SCAN-D3 single point, 6 runs (78 to 83 atoms): 11 to 33 s each on 16 vCPUs (Intel Xeon).", "HSE06 single point, 6 runs (78 to 83 atoms): 31 to 81 s each on 16 vCPUs (Intel Xeon)."]}